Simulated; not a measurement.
{"series": "Single impacts of Ar on β-Si₃N₄(0001) with 6.0 NH₂ and 6.0 NH per nm², after 6.0 exchanges per nm² of NH₂ for Cl, along the normal, aimed at point 1 of an evenly scattered sequence", "what_changes": "the impact's energy", "about": "These values are gathered from the members' own records, and the series may have further members that aren't given here. A pair of members is compared in the methods that have both. The methods disagree on it if two put it in opposite orders, each by more than any stated margin, and it's otherwise too close to tell if one is within that margin. Signs are counted likewise. A percentage is null where the mean size is within the margin. Agreement between methods doesn't show that they're right.", "quantities": [{"quantity": "the share of its energy that the projectile takes away, in %", "methods_and_checks": ["Each value is from one trajectory of a neutral atom into a slab at rest, by Born–Oppenheimer dynamics in VASP in the functional that is named. It hasn't been checked against measurements. The periodic cells are small, which can change what leaves and the damage. Such cells were tested against much larger ones with Ar, on a learned potential. Where either cell lost an atom off its top, both lost as many in about 70%. The counts of broken bonds differed by 28% of their mean. Bonds are judged by distance."], "members": [{"member": "25 eV", "note": "In r²SCAN: The Ar is reflected, and keeps 3.68 eV (14.7% of its energy). Nothing else leaves within 293 fs. Once relaxed, atoms of the slab that have moved by over 1 Å: 1 H (it began 0.7 Å above the host's top). The furthest move is 3.90 Å. Bonds between its remaining atoms that are broken: 1 N–H. New ones: 1 N–H (1.08 Å).", "r²SCAN": 14.7}, {"member": "50 eV", "note": "In r²SCAN: The Ar is reflected, and keeps 4.40 eV (8.8% of its energy). Knocked off the top: H. Once relaxed, atoms of the slab that have moved by over 1 Å: 1 N (it began 0.1 Å beneath the host's top). The furthest move is 2.23 Å. Bonds between its remaining atoms that are broken: 1 Si–N. New ones: 2 Si–N and 1 N–N (1.61 to 1.92 Å). Its own record lists a doubt.", "r²SCAN": 8.8}]}, {"quantity": "the projectile's greatest depth beneath the host's highest atom, in Å", "methods_and_checks": ["Each value is from one trajectory of a neutral atom into a slab at rest, by Born–Oppenheimer dynamics in VASP in the functional that is named. It hasn't been checked against measurements."], "members": [{"member": "25 eV", "r²SCAN": -0.19}, {"member": "50 eV", "note": "Its own record lists a doubt.", "r²SCAN": 1.09}]}, {"quantity": "the greatest kinetic energy of any of the slab's atoms, in eV", "methods_and_checks": ["Each value is from one trajectory of a neutral atom into a slab at rest, by Born–Oppenheimer dynamics in VASP in the functional that is named. It hasn't been checked against measurements."], "members": [{"member": "25 eV", "r²SCAN": 4.81}, {"member": "50 eV", "note": "Its own record lists a doubt.", "r²SCAN": 12.28}]}, {"quantity": "the potential energy at the step with the greatest force on the projectile, in eV", "methods_and_checks": ["Single points in VASP on structures from one r²SCAN trajectory for each member, counted from the slab at rest and the projectile far away. All the methods share those structures, and what an impact leaves is partly chance, so their agreement doesn't make a jump between members a trend. No such energy has been checked against a measurement."], "members": [{"member": "25 eV", "r²SCAN": 11.78, "r²SCAN+rVV10": 11.58, "PBEsol": 10.94, "RPBE": 12.34}, {"member": "50 eV", "note": "Its own record lists a doubt.", "r²SCAN": 18.33, "r²SCAN+rVV10": 18.11, "PBEsol": 17.19, "RPBE": 18.73}], "agreement": {"margin": 0.2, "all methods": {"on_each_member's_sign": {"agree": 2, "disagree": 0}, "on_each_pair's_order": {"agree": 1, "disagree": 0}}, "r²SCAN+rVV10 against r²SCAN": {"on_each_member's_sign": {"agree": 2, "disagree": 0}, "on_each_pair's_order": {"agree": 1, "disagree": 0}, "mean_difference": -0.21, "mean_absolute_difference_as_percent_of_the_mean_size": 1.4, "mean_absolute_difference_in_changes_between_members_as_percent_of_their_mean_size": 0.3}, "PBEsol against r²SCAN": {"on_each_member's_sign": {"agree": 2, "disagree": 0}, "on_each_pair's_order": {"agree": 1, "disagree": 0}, "mean_difference": -0.99, "mean_absolute_difference_as_percent_of_the_mean_size": 6.6, "mean_absolute_difference_in_changes_between_members_as_percent_of_their_mean_size": 4.6}, "RPBE against r²SCAN": {"on_each_member's_sign": {"agree": 2, "disagree": 0}, "on_each_pair's_order": {"agree": 1, "disagree": 0}, "mean_difference": 0.48, "mean_absolute_difference_as_percent_of_the_mean_size": 3.2, "mean_absolute_difference_in_changes_between_members_as_percent_of_their_mean_size": 2.4}}}, {"quantity": "the lasting energy of the relaxed slab and of all that left it, in eV", "methods_and_checks": ["Single points in VASP on structures from one r²SCAN trajectory for each member, counted from the slab at rest and the projectile far away. All the methods share those structures, and what an impact leaves is partly chance, so their agreement doesn't make a jump between members a trend. No such energy has been checked against a measurement. The periodic cells are small, which can change what leaves and the damage. Such cells were tested against much larger ones with Ar, on a learned potential. Where either cell lost an atom off its top, both lost as many in about 70%. The counts of broken bonds differed by 28% of their mean. Bonds are judged by distance."], "members": [{"member": "25 eV", "r²SCAN": 2.04, "r²SCAN+rVV10": 2.03, "PBEsol": 1.84, "RPBE": 1.88}, {"member": "50 eV", "note": "Its own record lists a doubt.", "r²SCAN": 10.26, "r²SCAN+rVV10": 10.28, "PBEsol": 9.69, "RPBE": 9.32}], "agreement": {"margin": 0.3, "all methods": {"on_each_member's_sign": {"agree": 2, "disagree": 0}, "on_each_pair's_order": {"agree": 1, "disagree": 0}}, "r²SCAN+rVV10 against r²SCAN": {"on_each_member's_sign": {"agree": 2, "disagree": 0}, "on_each_pair's_order": {"agree": 1, "disagree": 0}, "mean_difference": 0.005, "mean_absolute_difference_as_percent_of_the_mean_size": 0.2, "mean_absolute_difference_in_changes_between_members_as_percent_of_their_mean_size": 0.4}, "PBEsol against r²SCAN": {"on_each_member's_sign": {"agree": 2, "disagree": 0}, "on_each_pair's_order": {"agree": 1, "disagree": 0}, "mean_difference": -0.385, "mean_absolute_difference_as_percent_of_the_mean_size": 6.3, "mean_absolute_difference_in_changes_between_members_as_percent_of_their_mean_size": 4.5}, "RPBE against r²SCAN": {"on_each_member's_sign": {"agree": 2, "disagree": 0}, "on_each_pair's_order": {"agree": 1, "disagree": 0}, "mean_difference": -0.55, "mean_absolute_difference_as_percent_of_the_mean_size": 8.9, "mean_absolute_difference_in_changes_between_members_as_percent_of_their_mean_size": 9.5}}}]}